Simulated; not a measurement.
{"formula": "LiPa2Pt3", "space_group": "C2/m", "property": "Bader charges", "method": {"name": "r²SCAN, with Bader's analysis of the density", "program": "our DFT code", "known_error": "In our tests on over 100 crystals, our DFT code's and VASP's mean charges of an element differed by 0.01 e in the median, and by about 0.3 e at most, in perchlorates, where our DFT code's match a calculation with all the electrons."}, "notes": ["Sites are numbered by element in the order of the structure's list, and are given only where an element's atoms differ by 0.05 e or more.", "A Bader charge is not an oxidation state: in a salt it's usually smaller, and in an alloy it also counts how the atoms share the space.", "Our own script averages the atoms' charges, and gives any maximum of the density on a bond between two like atoms of a non-metal or metalloid to those atoms.", "Electrons between the atoms, as in an electride, count as an atom's unless the density has a maximum there.", "The values leave out spin–orbit coupling.", "The remaining notes are on the crystal's structure and ground state.", "Few compounds of Pa have been made, so a missing competing phase is likelier than usual.", "DFT can miss strong correlation in the 5f bands of protactinium, so the real states at the Fermi level may be quite different."], "structure": {"cell": {"a": 9.8, "b": 4.255, "c": 5.647, "beta": 98.03}, "sites": [["Li", "2a", 0, 0, 0], ["Pa", "4i", 0.3208, 0, 0.2762], ["Pt", "2c", 0, 0, 0.5], ["Pt", "4i", 0.3781, 0, 0.7911]], "relaxed_in": "r²SCAN", "starting_structure": "a guess, made by putting other elements into another crystal's structure, and relaxing or resizing it with learned potentials"}, "values": {"mean_charges_e": {"Li": 0.85, "Pa": 1.79, "Pt": -1.48}, "charges_of_unlike_sites_e": {"Pt1": -1.29, "Pt2": -1.57}, "mean_basin_volumes_Å3": {"Li": 3.1, "Pa": 19.7, "Pt": 24.7}}, "ground_state": {"method": "r²SCAN", "program": "our DFT code", "energy_above_hull_meV_per_atom": 0, "magnetic_order": "none"}, "run_times": {"this_property": ["Our DFT code, r²SCAN single point with Bader charges (6 atoms, 864 k-points): 84 s on 4 vCPUs (Intel Xeon)."]}}